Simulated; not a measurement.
{"formula": "La2ScTaO7", "space_group": "Imma", "property": "Bader charges", "method": {"name": "r²SCAN, with Bader's analysis of the density", "program": "our DFT code", "known_error": "In our tests on over 100 crystals, our DFT code's and VASP's mean charges of an element differed by 0.01 e in the median, and by about 0.3 e at most, in perchlorates, where our DFT code's match a calculation with all the electrons."}, "notes": ["Sites are numbered by element in the order of the structure's list, and are given only where an element's atoms differ by 0.05 e or more.", "A Bader charge is not an oxidation state: in a salt it's usually smaller, and in an alloy it also counts how the atoms share the space.", "Our own script averages the atoms' charges, and gives any maximum of the density on a bond between two like atoms of a non-metal or metalloid to those atoms.", "The values leave out spin–orbit coupling.", "The remaining notes are on the crystal's structure and ground state.", "In a wide-gap oxide of Ti, V, Nb, Ta, Mo or W, the gap in r²SCAN is typically 0 to 15% below the measured edge of absorption, by our tests."], "values": {"mean_charges_e": {"La": 2.16, "Sc": 2.14, "Ta": 3.04, "O": -1.36}, "charges_of_unlike_sites_e": {"O1": -1.36, "O2": -1.34, "O3": -1.39, "O4": -1.35}, "mean_basin_volumes_Å3": {"La": 18.0, "Sc": 8.6, "Ta": 9.1, "O": 14.0}}, "structure": {"cell": {"a": 7.511, "b": 7.59, "c": 10.667}, "sites": [["La", "4a", 0, 0, 0], ["La", "4c", 0.25, 0.25, 0.25], ["Sc", "4d", 0.25, 0.25, 0.75], ["Ta", "4b", 0, 0, 0.5], ["O", "4e", 0, 0.25, 0.1281], ["O", "4e", 0, 0.25, 0.4371], ["O", "4e", 0, 0.25, 0.8415], ["O", "16j", 0.1931, 0.0375, 0.624]], "relaxed_in": "r²SCAN", "starting_structure": "a guess, made by putting other elements into another crystal's structure, and relaxing or resizing it with learned potentials"}, "ground_state": {"method": "r²SCAN", "program": "our DFT code", "energy_above_hull_meV_per_atom": 0, "magnetic_order": "none"}, "run_times": {"this_property": ["Our DFT code, r²SCAN single point with Bader charges (22 atoms, 5×5×5 k-mesh): 29 s on 4 vCPUs (AMD EPYC)."]}}